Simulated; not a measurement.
{"formula": "Fr2Sn3Te5", "space_group": "C2/m", "property": "Bader charges", "method": {"name": "r²SCAN+rVV10, with Bader's analysis of the density", "program": "our DFT code", "known_error": "In our tests on over 100 crystals, our DFT code's and VASP's mean charges of an element differed by 0.01 e in the median, and by about 0.3 e at most, in perchlorates, where our DFT code's match a calculation with all the electrons."}, "notes": ["Sites are numbered by element in the order of the structure's list, and are given only where an element's atoms differ by 0.05 e or more.", "A Bader charge is not an oxidation state: in a salt it's usually smaller, and in an alloy it also counts how the atoms share the space.", "Our own script averages the atoms' charges, and gives any maximum of the density on a bond between two like atoms of a non-metal or metalloid to those atoms.", "The values leave out spin–orbit coupling.", "The remaining notes are on the crystal's structure and ground state.", "Nearly all the compounds of Fr from which the hull is built are copies of like elements' compounds, so a missing competing phase is likelier than usual."], "caution": "The crystal's structure or ground state is in some doubt; see the notes after the results.", "structure": {"cell": {"a": 18.057, "b": 4.563, "c": 11.91, "beta": 121.07}, "sites": [["Fr", "4i", 0.1833, 0, 0.749], ["Sn", "2a", 0, 0, 0], ["Sn", "4i", 0.4408, 0, 0.6838], ["Te", "2d", 0, 0.5, 0.5], ["Te", "4i", 0.1551, 0, 0.3001], ["Te", "4i", 0.4064, 0, 0.0664]], "relaxed_in": "r²SCAN+rVV10", "starting_structure": "a guess, made by putting other elements into another crystal's structure, with its cell estimated from like compounds, by learned potentials and a fit to DFT's volumes"}, "values": {"mean_charges_e": {"Fr": 0.77, "Sn": 0.7, "Te": -0.73}, "charges_of_unlike_sites_e": {"Sn1": 0.76, "Sn2": 0.67, "Te1": -0.71, "Te2": -0.68, "Te3": -0.79}, "mean_basin_volumes_Å3": {"Fr": 45.5, "Sn": 28.1, "Te": 48.9}}, "ground_state": {"method": "r²SCAN+rVV10", "program": "our DFT code", "energy_above_hull_meV_per_atom": 32, "magnetic_order": "none"}, "notes_on_the_results": {"notes": ["The remaining notes are on the crystal's structure and ground state.", "In r²SCAN+rVV10, a gap as narrow as this crystal's is often half the real one, or less."]}, "run_times": {"this_property": ["Our DFT code, r²SCAN+rVV10 single point with Bader charges (10 atoms, 96 k-points): 45 s on 16 vCPUs (Intel Xeon)."]}}